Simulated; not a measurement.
{"film": "amorphous In–Ga–Zn oxide (In:Ga:Zn = 1:4:1)", "defect": "an added H₂ molecule", "series": "H₂ molecules in amorphous In–Ga–Zn oxide (In:Ga:Zn = 1:4:1), from site to site", "method": "Plane-wave PAW DFT in our DFT code, at the one k-point (¼, ¼, ¼) and at the film's own fixed lattice. r²SCAN found the structures, with the middle of a smooth cutoff at 330 eV in the searches and then at 540 eV. HSE06, DD-PBE0 and HISS are single points at those structures, at 510 eV. DD-PBE0 has 1/ε∞ = 0.294 of exact exchange, by the film's calculated ε∞, and HISS is a double range-separated hybrid. An even number of electrons was relaxed without spin, and then tested for a lower magnetic state in r²SCAN, but in the hybrids only at saddles with a narrow gap. \"HSE06, relaxed\" is no single point, but has each structure converged again in HSE06. At each charge DFT relaxed starting structures about the site, and for a full shell that stayed there a learned potential proposed more. The lowest form at the site was taken, which needn't be the lowest in the cell. Where hops were searched, it then settled, step by step, into any lower minimum that it reaches with its electrons kept, either over less than 0.2 eV or, if that minimum is no hop away, by a way no higher than its lowest hop. Values are for the settled form unless they say otherwise. Only intact H₂ was searched, and a split pair may lie lower. Its turning is treated as a harmonic vibration, which is crude in a wide void. A hop moves an O or H by over 1.5 Å to another site, or changes what an H is bonded to. It keeps any trapped electrons at every minimum and saddle on its way, and in r²SCAN has a barrier back of at least 0.15 eV. Its barrier is r²SCAN's highest saddle over the start, with no zero-point energy or correction for images. Where it has several, those within 0.1 eV of that one were tested too, and some lower ones, as where its prefactor is large. Its rate adds the waiting time over any of them that lengthens the wait by a quarter or more in some method. An untested one may still be the slowest. A rate is along that one way, and counts no time in any minimum but the start. A hop's end may fall further. A single hop may be undone, so these aren't the activation energies of diffusion. Climbing-image nudged elastic bands (NEBs) ran towards the likeliest neighbouring minima. A saddle was sought at each hump, and any that converged was relaxed down both sides, until saddles, or NEBs with no hump, joined the two ends, or a few rounds had run. The lowest hops found are given, with each sort of end in turn. Rates are from harmonic transition-state theory with quantum modes and no thermal expansion, times Skodje and Truhlar's tunnelling factor for a parabolic barrier. A prefactor is one saddle's rate divided by exp(−barrier/kT), so it includes the zero-point energy, which the barrier leaves out. Every method's rate has r²SCAN's prefactor, in which any other mode within 15 cm⁻¹ of zero counts as 15. The modes are the whole cell's, at the lower cutoff. Structures and charges are r²SCAN's. In, Ga and Zn count as bonded to O within 2.65, 2.35 and 2.5 Å, and to H within 2.45, 2.2 and 2.25. A bond to O is broken or made if it passes that by 0.15 Å on both sides. Coordinates are in Å from the O, the vacant site, the H or the middle of two H.", "film's_making": "The film is modelled by 8 cubic, periodic and stoichiometric cells of 174 atoms, with no surface and no hydrogen of their own. A learned potential cooled each from a melt, at 10 K/ps from 1,900 to 700 K, at no pressure. r²SCAN relaxed the cells to zero pressure, though a cube keeps a shear stress of about 1 GPa, and aged them: it put a vacancy (neutral, and +2) or a proton at each O, or a hydride beside each metal atom, relaxed, undid that and relaxed again, and kept any form that was over 0.04 eV lower with no O–O or metal–metal bond. A wider search can still find lower ones. A sputtered or ALD film isn't made so, and its structure may differ.", "known_errors": "At 34 sites r²SCAN's search was repeated with twice the effort and another seed. Of their 50 lowest barriers, 37 stayed within 0.05 eV. The rest moved by a median of 24%, and three several-fold, mostly as the defect began in another form. At the full cutoff and with opposite finite differences, 12 hops' r²SCAN prefactors moved by 0.08 of a decade (root mean square; 20%), but the harmonic approximation itself wasn't tested. Converged again in cells eight times as large, in r²SCAN at the lower cutoff, 61 barriers moved by 0.10 eV (root mean square; 12% of their mean), and most where the defect rearranges the film widely. Nine more had saddles whose filled level lay over r²SCAN's conduction edge or within 0.3 eV of it, and at least four of those ionised. Even with their electrons kept at the defect, the nine fell by 25% on average (17% in HSE06 at those structures), and two by over 75%. At the same structures, 31 r²SCAN barriers differed in VASP by 0.05 eV (root mean square; 6%). Against the RPA at the same structures, 36 barriers of defects with H were on average 12% lower in r²SCAN, and 7 to 8% in HSE06 and DD-PBE0, while HISS's scattered by 12%. For 24 of bare vacancies, the root mean square difference was 5% in HSE06 and DD-PBE0, 10% in r²SCAN and 14% in HISS.", "lab_check": "We found no measured barrier or rate that is known to be this defect's, so these values are unchecked. Models of films' anneals and transistors' drift that were built on like calculations have missed their tests against measurements.", "cell": {"atoms": "In12 Ga48 Zn12 O102", "side_Å": 12.87, "film's_density_g/cm³": 5.53}, "site": "cell 4, site 124, an O that was chosen beside its cell's widest void", "charges": [{"charge": "0", "start": {"hydrogen_is": "H₂", "hydrogen": [{"nearest_O_Å": 2.337, "other_H_Å": 0.751, "Bader_charge_e": -0.11}, {"nearest_O_Å": 2.035, "other_H_Å": 0.751, "Bader_charge_e": 0.09}]}, "search": "66 relaxations at neighbouring places, 58 NEBs and 59 saddles", "hops": [{"hop": "from H₂ to one H on metal and a hydroxyl", "saddles_on_the_way": 1, "H_moves_Å": [0.76, 0.87], "film's_change": {"furthest_move": "Zn by 0.47 Å"}, "saddle": {"its_unstable_mode_moves_most": "H", "hydrogen": [{"nearest_O_Å": 2.222, "its_metals": "Zn at 1.83 Å (4 O)", "other_H_Å": 0.961, "Bader_charge_e": -0.4}, {"nearest_O_Å": 1.265, "next_O_Å": 2.53, "between_those_O_Å": 2.68, "nearest_O's_metals": "In at 2.07 Å (6 O), In at 2.10 Å (6 O), In at 2.40 Å (5 O)", "other_H_Å": 0.961, "Bader_charge_e": 0.41}], "atoms_within_3.5_Å_of_the_moving_H_xyz": "H 0.00 0.00 0.00; H -0.89 0.13 0.35; O 1.10 -0.18 -0.60; Zn -1.87 0.11 -1.19; O -0.50 1.40 -2.05; In 1.78 1.57 -1.49; In 0.35 -1.92 -2.06; O -1.69 -1.78 -1.66; In 2.77 -1.20 0.17; O 1.51 -2.32 1.50; O 0.25 -0.27 3.21; O -1.30 2.91 0.72; Zn -0.99 3.08 -1.17; O -3.40 0.30 0.53", "imaginary_wavenumber_cm⁻¹": 715}, "end": {"hydrogen_is": "one H on metal and a hydroxyl", "hydrogen": [{"nearest_O_Å": 2.473, "its_metals": "Zn at 1.68 Å (3 O)", "other_H_Å": 1.52, "Bader_charge_e": -0.48}, {"nearest_O_Å": 0.992, "next_O_Å": 2.63, "between_those_O_Å": 2.68, "nearest_O's_metals": "In at 2.09 Å (6 O), In at 2.12 Å (6 O)", "other_H_Å": 1.52, "Bader_charge_e": 0.59}]}, "end_over_the_start_eV": {"r²SCAN": 0.13, "HSE06": 0.05, "DD-PBE0": 0.04, "HISS": 0.04}, "barrier_eV": {"r²SCAN": 0.31, "HSE06": 0.31, "DD-PBE0": 0.32, "HISS": 0.39, "HSE06, relaxed": 0.31}, "barrier's_range_across_methods": {"eV": 0.08, "percent_of_their_mean": 25}, "repeats": [{"method": "Exact exchange with RPA correlation in our DFT code, on r²SCAN's orbitals, with a screening cutoff of 200 eV and at the same k-point and structures. The program warns of so coarse a mesh, but in one InGaZnO₄ cell a 2×2×2 one moved a level and two barriers by under 0.01 eV (about 1% of a barrier).", "barrier_eV": 0.53}], "zero-point_change_eV": -0.04, "rates": {"100 °C": {"prefactor_THz": 9.3, "log10_of_the_rate_per_second": {"r²SCAN": 8.8, "HSE06": 8.8, "DD-PBE0": 8.6, "HISS": 7.7, "HSE06, relaxed": 8.8}, "range_in_decades": 1.1, "H's_rate_over_D's": 2.7}, "250 °C": {"prefactor_THz": 4.4, "log10_of_the_rate_per_second": {"r²SCAN": 9.7, "HSE06": 9.7, "DD-PBE0": 9.5, "HISS": 8.9, "HSE06, relaxed": 9.7}, "range_in_decades": 0.8, "H's_rate_over_D's": 2.3}, "400 °C": {"prefactor_THz": 2.9, "log10_of_the_rate_per_second": {"r²SCAN": 10.2, "HSE06": 10.2, "DD-PBE0": 10.0, "HISS": 9.6, "HSE06, relaxed": 10.2}, "range_in_decades": 0.6, "H's_rate_over_D's": 2.1}}, "notes": ["At the end, relaxing in HSE06 led to another structure, with a move of 0.7 Å, so that has no value."]}, {"hop": "from H₂ to one H on metal and a hydroxyl", "saddles_on_the_way": 2, "H_moves_Å": [2.51, 1.91], "film's_change": {"furthest_move": "O by 0.94 Å", "move_over_0.5_Å": "1 O and 2 Zn", "bonds_broken": "1 Zn–O", "bonds_made": "1 Zn–O"}, "saddle": {"its_unstable_mode_moves_most": "H", "hydrogen": [{"nearest_O_Å": 2.241, "its_metals": "In at 2.07 Å (5 O)", "other_H_Å": 0.984, "Bader_charge_e": -0.41}, {"nearest_O_Å": 1.274, "next_O_Å": 2.5, "between_those_O_Å": 2.9, "nearest_O's_metals": "Ga at 1.83 Å (4 O), Ga at 2.03 Å (5 O), In at 2.32 Å (6 O)", "other_H_Å": 0.984, "Bader_charge_e": 0.4}], "atoms_within_3.5_Å_of_the_moving_H_xyz": "H 0.00 0.00 0.00; H -0.68 -0.09 -0.71; O 1.00 -0.14 0.77; Ga 1.32 -1.92 -0.15; O 0.99 1.88 -1.31; O 1.88 -0.77 -1.56; In 0.20 0.22 -2.55; Ga 0.73 0.07 2.57; O -0.18 -2.56 0.80; In 2.63 0.92 -0.50; O -2.44 0.54 1.98; O 0.05 1.82 2.64; Ga -1.95 -2.76 0.30", "imaginary_wavenumber_cm⁻¹": 924}, "end": {"hydrogen_is": "one H on metal and a hydroxyl", "hydrogen": [{"nearest_O_Å": 2.61, "its_metals": "In at 1.82 Å (5 O)", "other_H_Å": 1.834, "Bader_charge_e": -0.45}, {"nearest_O_Å": 0.979, "next_O_Å": 2.33, "between_those_O_Å": 2.85, "nearest_O's_metals": "Ga at 1.86 Å (4 O), Ga at 2.12 Å (5 O), In at 2.44 Å (6 O)", "other_H_Å": 1.834, "Bader_charge_e": 0.6}]}, "end_over_the_start_eV": {"r²SCAN": 0.32, "HSE06": 0.23, "DD-PBE0": 0.21, "HISS": 0.23, "HSE06, relaxed": 0.23}, "barrier_eV": {"r²SCAN": 0.66, "HSE06": 0.68, "DD-PBE0": 0.7, "HISS": 0.78, "HSE06, relaxed": 0.69}, "barrier's_range_across_methods": {"eV": 0.13, "percent_of_their_mean": 18}, "zero-point_change_eV": -0.04, "rates": {"100 °C": {"prefactor_THz": 14.0, "log10_of_the_rate_per_second": {"r²SCAN": 4.3, "HSE06": 3.9, "DD-PBE0": 3.6, "HISS": 2.6, "HSE06, relaxed": 3.9}, "range_in_decades": 1.7, "H's_rate_over_D's": 3.2}, "250 °C": {"prefactor_THz": 5.8, "log10_of_the_rate_per_second": {"r²SCAN": 6.4, "HSE06": 6.2, "DD-PBE0": 6.0, "HISS": 5.2, "HSE06, relaxed": 6.2}, "range_in_decades": 1.2, "H's_rate_over_D's": 2.5}, "400 °C": {"prefactor_THz": 3.6, "log10_of_the_rate_per_second": {"r²SCAN": 7.6, "HSE06": 7.4, "DD-PBE0": 7.3, "HISS": 6.7, "HSE06, relaxed": 7.4}, "range_in_decades": 0.9, "H's_rate_over_D's": 2.2}}}, {"hop": "H₂ moves to another place", "saddles_on_the_way": 1, "H_moves_Å": [6.44, 6.11], "film's_change": {"furthest_move": "O by 0.17 Å"}, "saddle": {"its_unstable_mode_moves_most": "H", "hydrogen": [{"nearest_O_Å": 1.788, "its_metals": "In at 2.18 Å (6 O)", "other_H_Å": 0.752, "Bader_charge_e": 0.02}, {"nearest_O_Å": 1.862, "its_metals": "In at 2.11 Å (6 O), In at 2.42 Å (5 O)", "other_H_Å": 0.752, "Bader_charge_e": -0.04}], "atoms_within_3.5_Å_of_the_moving_H_xyz": "H 0.00 0.00 0.00; H -0.18 -0.68 0.26; O -0.32 1.83 -0.18; In -2.08 0.35 -0.08; O 1.65 -0.52 -1.31; In 1.79 1.58 -0.42; O 0.05 -2.36 0.83; Ga 1.51 -2.06 -0.25; O -1.73 -0.48 1.88; O -2.23 -1.72 -1.06; Ga -0.39 -1.62 2.54; O -2.59 0.52 -2.16; O 3.35 0.59 0.63", "imaginary_wavenumber_cm⁻¹": 347}, "end": {"hydrogen_is": "H₂", "hydrogen": [{"nearest_O_Å": 2.16, "other_H_Å": 0.751, "Bader_charge_e": -0.08}, {"nearest_O_Å": 1.921, "other_H_Å": 0.751, "Bader_charge_e": 0.04}]}, "end_over_the_start_eV": {"r²SCAN": 0.44, "HSE06": 0.45, "DD-PBE0": 0.45, "HISS": 0.47, "HSE06, relaxed": 0.45}, "barrier_eV": {"r²SCAN": 1.48, "HSE06": 1.41, "DD-PBE0": 1.38, "HISS": 1.32, "HSE06, relaxed": 1.41}, "barrier's_range_across_methods": {"eV": 0.15, "percent_of_their_mean": 11}, "zero-point_change_eV": 0.11, "rates": {"100 °C": {"prefactor_THz": 0.12, "log10_of_the_rate_per_second": {"r²SCAN": -8.9, "HSE06": -8.0, "DD-PBE0": -7.6, "HISS": -6.8, "HSE06, relaxed": -8.0}, "range_in_decades": 2.1, "H's_rate_over_D's": 0.9}, "250 °C": {"prefactor_THz": 0.21, "log10_of_the_rate_per_second": {"r²SCAN": -2.9, "HSE06": -2.3, "DD-PBE0": -2.0, "HISS": -1.4, "HSE06, relaxed": -2.2}, "range_in_decades": 1.5, "H's_rate_over_D's": 1.1}, "400 °C": {"prefactor_THz": 0.28, "log10_of_the_rate_per_second": {"r²SCAN": 0.4, "HSE06": 0.9, "DD-PBE0": 1.1, "HISS": 1.6, "HSE06, relaxed": 0.9}, "range_in_decades": 1.2, "H's_rate_over_D's": 1.2}}}], "notes": ["It also shifts to and from a neighbouring place, over less than 0.2 eV and with too low a barrier back to count as a hop."]}], "note_on_the_runs": "A run of rough relaxations has up to four, with the time of all and the steps of the longest.", "run_times": ["rough r²SCAN relaxations of a search, in our DFT code, 18 runs (176 atoms): 129 to 865 s each on 4 vCPUs (AMD EPYC, Intel Xeon).", "rough r²SCAN bands, with their saddles and descents, in our DFT code, 52 runs (176 atoms): 253 to 9,308 s each on 4 vCPUs (AMD EPYC, Intel Xeon).", "rough r²SCAN bands, with their saddles and descents, in our DFT code, 6 runs (176 atoms): 17 to 69 s each on one H100.", "r²SCAN saddle search and single point, in our DFT code, 3 runs (176 atoms): 238 to 353 s each on 8 vCPUs (AMD EPYC, Intel Xeon).", "single points in HSE06, DD-PBE0, HISS, with the search for lower states, in our DFT code, 6 runs (176 atoms): 636 to 2,132 s each on 16 vCPUs (AMD EPYC 9R45, Intel Xeon 6975P-C, Intel Xeon Platinum 8259CL, Intel Xeon Platinum 8488C).", "HSE06 saddle search and single point, in our DFT code, 3 runs (176 atoms): 1,033 to 1,171 s each on 16 vCPUs (Intel Xeon 6975P-C).", "r²SCAN relaxation and single point, in our DFT code, 3 runs (176 atoms): 190 to 288 s each on 8 vCPUs (AMD EPYC, Intel Xeon).", "HSE06 relaxation and single point, in our DFT code, 3 runs (176 atoms): 1,017 to 1,827 s each on 16 vCPUs (Intel Xeon Platinum 8259CL, Intel Xeon Platinum 8488C).", "the whole cell's rough r²SCAN force constants, by finite differences, in our DFT code, 3 runs (176 atoms): 4,481 to 7,376 s each on 16 vCPUs (AMD EPYC, AMD EPYC 9755, Intel Xeon 6975P-C).", "the whole cell's rough r²SCAN force constants, by finite differences, in our DFT code (176 atoms): 196 s on one H100.", "single point with r²SCAN, then the RPA, in our DFT code, 2 runs (176 atoms): 91 to 92 s each on one H100."]}